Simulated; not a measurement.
{"material": "ScNi2Si2", "structure_type": "ThCr2Si2 type", "space_group": "I4/mmm (139)", "method": "Plane-wave PAW DFT, on a perfect, fully ordered crystal. r²SCAN, PBEsol and RPBE each relaxed it at 0 K within its space group, and searched its primitive cell for a lower electronic or magnetic state. Each keeps its own lattice. The main method is r²SCAN, whose lattice and moments any further method takes, with no such search. Spin–orbit coupling is left out unless it's named. The values are thermal means at 295 K over the interpolated bands' Fermi surface, of both spins. ρλ is the resistivity times the mean free path if every state has the same path, and at equal specularity and reflection a lower one usually means that walls and grain boundaries cost less. Its mean is that of the mean conductivity. The ballistic conductance is per area of the named plane. Sheets are counted in the double-zone scheme where the space group sticks bands together. These values have no lab check of their own.", "conventional_cell_by_method": {"r²SCAN": {"a_A": 3.7924, "c_A": 9.5328}, "PBEsol": {"a_A": 3.7685, "c_A": 9.5346}, "RPBE": {"a_A": 3.8489, "c_A": 9.673}}, "primitive_cell_in_r²SCAN": {"vectors_A": [[-1.8962, 1.8962, 4.7664], [1.8962, -1.8962, 4.7664], [1.8962, 1.8962, -4.7664]], "fractional_sites": [["Sc", 0.0, 0.0, 0.0], ["Si", 0.6217, 0.6217, 0.0], ["Si", 0.3783, 0.3783, 0.0], ["Ni", 0.25, 0.75, 0.5], ["Ni", 0.75, 0.25, 0.5]]}, "by_method": {"r²SCAN": {"rho_lambda_1e-16_ohm_m2": {"along a": 11.4, "along c": 6.54, "mean": 9.14}, "ballistic_conductance_1e15_S_m2": {"(001)": 0.98, "(100)": 0.729, "(110)": 0.688, "(101)": 0.777, "(111)": 0.718, "mean over all planes": 0.821}, "area_of_both_spins_per_A2": 33.5, "mean_speed_1e5_m_s": 4.86, "states_per_eV_and_atom": 0.678}, "PBEsol": {"rho_lambda_1e-16_ohm_m2": {"along a": 11.1, "along c": 6.48, "mean": 8.97}, "ballistic_conductance_1e15_S_m2": {"(001)": 0.994, "(100)": 0.745, "(110)": 0.704, "(101)": 0.793, "(111)": 0.734, "mean over all planes": 0.836}, "area_of_both_spins_per_A2": 34.1, "mean_speed_1e5_m_s": 4.65, "states_per_eV_and_atom": 0.708}, "RPBE": {"rho_lambda_1e-16_ohm_m2": {"along a": 11.8, "along c": 6.69, "mean": 9.4}, "ballistic_conductance_1e15_S_m2": {"(001)": 0.955, "(100)": 0.705, "(110)": 0.668, "(101)": 0.754, "(111)": 0.697, "mean over all planes": 0.798}, "area_of_both_spins_per_A2": 32.5, "mean_speed_1e5_m_s": 4.53, "states_per_eV_and_atom": 0.731}, "r²SCAN with spin–orbit coupling": {"rho_lambda_1e-16_ohm_m2": {"along a": 11.4, "along c": 6.56, "mean": 9.14}, "ballistic_conductance_1e15_S_m2": {"(001)": 0.978, "(100)": 0.728, "(110)": 0.69, "(101)": 0.776, "(111)": 0.719, "mean over all planes": 0.82}, "area_of_both_spins_per_A2": 33.4, "mean_speed_1e5_m_s": 4.84, "states_per_eV_and_atom": 0.68}, "LAK": {"rho_lambda_1e-16_ohm_m2": {"along a": 11.3, "along c": 6.62, "mean": 9.13}, "ballistic_conductance_1e15_S_m2": {"(001)": 0.974, "(100)": 0.736, "(110)": 0.691, "(101)": 0.781, "(111)": 0.721, "mean over all planes": 0.822}, "area_of_both_spins_per_A2": 33.5, "mean_speed_1e5_m_s": 4.68, "states_per_eV_and_atom": 0.714}, "TASK": {"rho_lambda_1e-16_ohm_m2": {"along a": 11.5, "along c": 6.52, "mean": 9.17}, "ballistic_conductance_1e15_S_m2": {"(001)": 0.981, "(100)": 0.725, "(110)": 0.683, "(101)": 0.772, "(111)": 0.711, "mean over all planes": 0.818}, "area_of_both_spins_per_A2": 33.3, "mean_speed_1e5_m_s": 5.2, "states_per_eV_and_atom": 0.628}, "HSE06": {"rho_lambda_1e-16_ohm_m2": {"along a": 11.8, "along c": 6.24, "mean": 9.12}, "ballistic_conductance_1e15_S_m2": {"(001)": 1.01, "(100)": 0.711, "(110)": 0.674, "(101)": 0.769, "(111)": 0.705, "mean over all planes": 0.823}, "area_of_both_spins_per_A2": 33.5, "mean_speed_1e5_m_s": 6.51, "states_per_eV_and_atom": 0.491}}, "mean_rho_lambda": {"range_across_methods_as_percent_of_their_mean": 4.7, "over_copper's_in_the_same_functional": {"r²SCAN": 1.39, "PBEsol": 1.38, "RPBE": 1.36, "r²SCAN with spin–orbit coupling": 1.39, "LAK": 1.38, "TASK": 1.4, "HSE06": 1.39}}, "sheets_in_r²SCAN_at_0_K_with_at_least_1_percent_of_the_area": [{"copies": 1, "form": "open", "percent_of_the_area": 50.0, "mean_speed_1e5_m_s": 4.66}, {"copies": 1, "form": "open", "percent_of_the_area": 21.0, "mean_speed_1e5_m_s": 3.91}, {"copies": 1, "form": "closed, around holes", "percent_of_the_area": 20.0, "mean_speed_1e5_m_s": 7.11}, {"copies": 4, "form": "closed, around holes", "percent_of_the_area": 8.9, "mean_speed_1e5_m_s": 3.02}], "percent_of_the_projected_states_within_0.1_eV_of_the_Fermi_level_in_r²SCAN": {"Sc s": 1, "Sc d": 26, "Si s": 2, "Si p": 20, "Si d": 1, "Ni s": 2, "Ni p": 2, "Ni d": 46}, "run_times": ["r²SCAN relaxation of the crystal, with a search for lower electronic states, in the DFT code (5 atoms): 309 s on 32 vCPUs (AMD EPYC).", "PBEsol relaxation of the crystal, with a search for lower electronic states, in the DFT code (5 atoms): 145 s on 32 vCPUs (AMD EPYC).", "RPBE relaxation of the crystal, with a search for lower electronic states, in the DFT code (5 atoms): 114 s on 32 vCPUs (AMD EPYC).", "r²SCAN Fermi surface, in the DFT code (5 atoms): 22 s on 16 vCPUs (AMD EPYC).", "PBEsol Fermi surface, in the DFT code (5 atoms): 14 s on 16 vCPUs (AMD EPYC).", "RPBE Fermi surface, in the DFT code (5 atoms): 13 s on 16 vCPUs (AMD EPYC).", "r²SCAN with spin–orbit coupling Fermi surface, in the DFT code (5 atoms): 51 s on 16 vCPUs (AMD EPYC).", "LAK Fermi surface, in the DFT code (5 atoms): 17 s on 16 vCPUs (AMD EPYC).", "TASK Fermi surface, in the DFT code (5 atoms): 21 s on 16 vCPUs (AMD EPYC).", "HSE06 Fermi surface, in the DFT code (5 atoms): 29 s on 16 vCPUs (AMD EPYC)."]}